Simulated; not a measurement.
{"series": "Diffusion of N along the Σ19 (116)[1-10] symmetric tilt boundary of metals", "what_changes": "the host", "about": "These values are gathered from the members' own records, and the series may have further members that aren't given here. A pair of members is compared in the methods that have both. The methods disagree on it if two put it in opposite orders, each by more than any stated margin, and it's otherwise too close to tell if one is within that margin. Signs are counted likewise. A percentage is null where the mean size is within the margin. Agreement between methods doesn't show that they're right.", "quantities": [{"quantity": "activation energy in the easiest direction, in eV", "methods_and_checks": ["r²SCAN forms and saddles in the DFT code, from a learned potential's search, with the other methods as single points on those structures, scaled to their own lattices. They're at 0 K, with one defect in a small periodic cell. Each activation energy counts from the lowest state in its own cell, so a boundary that binds the mover can have a higher one than the crystal and still carry more. H, B, C, N and O were made to travel only as interstitials. This sort missed its lab check, of activation energies in metals. Differences between guests in one metal were off by 0.41 eV, or 148% of their measured size. Differences between metals' self-diffusion were off by 0.50 eV, or 54% of their measured size. Most guests' measurements are of the triple product, which includes segregation, and were compared with the route's top over the guest in the perfect crystal. The median of three of our higher-energy boundaries stood for a polycrystal. Each was taken in its easiest direction, though a real polycrystal needs the harder ones too."], "members": [{"member": "Mo (bcc)", "r²SCAN": 0.79, "PBEsol": 0.83, "RPBE": 0.75}, {"member": "W (bcc)", "r²SCAN": 0.97, "PBEsol": 0.99, "RPBE": 0.91}], "agreement": {"margin": 0.05, "all methods": {"on_each_member's_sign": {"agree": 2, "disagree": 0}, "on_each_pair's_order": {"agree": 1, "disagree": 0}}, "PBEsol against r²SCAN": {"on_each_member's_sign": {"agree": 2, "disagree": 0}, "on_each_pair's_order": {"agree": 1, "disagree": 0}, "mean_difference": 0.03, "mean_absolute_difference_as_percent_of_the_mean_size": 3.4, "mean_absolute_difference_in_changes_between_members_as_percent_of_their_mean_size": 11.1}, "RPBE against r²SCAN": {"on_each_member's_sign": {"agree": 2, "disagree": 0}, "on_each_pair's_order": {"agree": 1, "disagree": 0}, "mean_difference": -0.05, "mean_absolute_difference_as_percent_of_the_mean_size": 5.7, "mean_absolute_difference_in_changes_between_members_as_percent_of_their_mean_size": 11.1}}}, {"quantity": "segregation energy of the lowest state, in eV (negative where it's bound)", "methods_and_checks": ["r²SCAN forms and saddles in the DFT code, from a learned potential's search, with the other methods as single points on those structures, scaled to their own lattices. They're at 0 K, with one defect in a small periodic cell. Each activation energy counts from the lowest state in its own cell, so a boundary that binds the mover can have a higher one than the crystal and still carry more. H, B, C, N and O were made to travel only as interstitials. This sort missed its lab check, of activation energies in metals. Differences between guests in one metal were off by 0.41 eV, or 148% of their measured size. Differences between metals' self-diffusion were off by 0.50 eV, or 54% of their measured size. Most guests' measurements are of the triple product, which includes segregation, and were compared with the route's top over the guest in the perfect crystal. The median of three of our higher-energy boundaries stood for a polycrystal. Each was taken in its easiest direction, though a real polycrystal needs the harder ones too."], "members": [{"member": "Mo (bcc)", "r²SCAN": -2.07, "PBEsol": -2.11, "RPBE": -1.88}, {"member": "W (bcc)", "r²SCAN": -2.8, "PBEsol": -2.7, "RPBE": -2.58}], "agreement": {"margin": 0.05, "all methods": {"on_each_member's_sign": {"agree": 2, "disagree": 0}, "on_each_pair's_order": {"agree": 1, "disagree": 0}}, "PBEsol against r²SCAN": {"on_each_member's_sign": {"agree": 2, "disagree": 0}, "on_each_pair's_order": {"agree": 1, "disagree": 0}, "mean_difference": 0.03, "mean_absolute_difference_as_percent_of_the_mean_size": 2.9, "mean_absolute_difference_in_changes_between_members_as_percent_of_their_mean_size": 19.2}, "RPBE against r²SCAN": {"on_each_member's_sign": {"agree": 2, "disagree": 0}, "on_each_pair's_order": {"agree": 1, "disagree": 0}, "mean_difference": 0.205, "mean_absolute_difference_as_percent_of_the_mean_size": 8.4, "mean_absolute_difference_in_changes_between_members_as_percent_of_their_mean_size": 4.1}}}, {"quantity": "activation energy in the easiest direction less the perfect crystal's, in eV", "methods_and_checks": ["r²SCAN forms and saddles in the DFT code, from a learned potential's search, with the other methods as single points on those structures, scaled to their own lattices. They're at 0 K, with one defect in a small periodic cell. Each activation energy counts from the lowest state in its own cell, so a boundary that binds the mover can have a higher one than the crystal and still carry more. H, B, C, N and O were made to travel only as interstitials. This sort missed its lab check, of activation energies in metals. Differences between guests in one metal were off by 0.41 eV, or 148% of their measured size. Differences between metals' self-diffusion were off by 0.50 eV, or 54% of their measured size. Most guests' measurements are of the triple product, which includes segregation, and were compared with the route's top over the guest in the perfect crystal. The median of three of our higher-energy boundaries stood for a polycrystal. Each was taken in its easiest direction, though a real polycrystal needs the harder ones too."], "members": [{"member": "Mo (bcc)", "r²SCAN": 0.0, "PBEsol": 0.03, "RPBE": 0.06}, {"member": "W (bcc)", "r²SCAN": 0.14, "PBEsol": 0.23, "RPBE": 0.23}], "agreement": {"margin": 0.05, "all methods": {"on_each_member's_sign": {"agree": 1, "disagree": 0, "too_close_to_tell": 1}, "on_each_pair's_order": {"agree": 1, "disagree": 0}}, "PBEsol against r²SCAN": {"on_each_member's_sign": {"agree": 1, "disagree": 0, "too_close_to_tell": 1}, "on_each_pair's_order": {"agree": 1, "disagree": 0}, "mean_difference": 0.06, "mean_absolute_difference_as_percent_of_the_mean_size": 85.7, "mean_absolute_difference_in_changes_between_members_as_percent_of_their_mean_size": 42.9}, "RPBE against r²SCAN": {"on_each_member's_sign": {"agree": 1, "disagree": 0, "too_close_to_tell": 1}, "on_each_pair's_order": {"agree": 1, "disagree": 0}, "mean_difference": 0.075, "mean_absolute_difference_as_percent_of_the_mean_size": 107.1, "mean_absolute_difference_in_changes_between_members_as_percent_of_their_mean_size": 21.4}}}, {"quantity": "activation energy of that mover's dilute flux in the easiest direction less the perfect crystal's, in eV (with the segregation energy counted)", "methods_and_checks": ["r²SCAN forms and saddles in the DFT code, from a learned potential's search, with the other methods as single points on those structures, scaled to their own lattices. They're at 0 K, with one defect in a small periodic cell. Each activation energy counts from the lowest state in its own cell, so a boundary that binds the mover can have a higher one than the crystal and still carry more. H, B, C, N and O were made to travel only as interstitials. This sort missed its lab check, of activation energies in metals. Differences between guests in one metal were off by 0.41 eV, or 148% of their measured size. Differences between metals' self-diffusion were off by 0.50 eV, or 54% of their measured size. Most guests' measurements are of the triple product, which includes segregation, and were compared with the route's top over the guest in the perfect crystal. The median of three of our higher-energy boundaries stood for a polycrystal. Each was taken in its easiest direction, though a real polycrystal needs the harder ones too."], "members": [{"member": "Mo (bcc)", "r²SCAN": -2.08, "PBEsol": -2.08, "RPBE": -1.82}, {"member": "W (bcc)", "r²SCAN": -2.65, "PBEsol": -2.47, "RPBE": -2.35}], "agreement": {"margin": 0.05, "all methods": {"on_each_member's_sign": {"agree": 2, "disagree": 0}, "on_each_pair's_order": {"agree": 1, "disagree": 0}}, "PBEsol against r²SCAN": {"on_each_member's_sign": {"agree": 2, "disagree": 0}, "on_each_pair's_order": {"agree": 1, "disagree": 0}, "mean_difference": 0.09, "mean_absolute_difference_as_percent_of_the_mean_size": 3.8, "mean_absolute_difference_in_changes_between_members_as_percent_of_their_mean_size": 31.6}, "RPBE against r²SCAN": {"on_each_member's_sign": {"agree": 2, "disagree": 0}, "on_each_pair's_order": {"agree": 1, "disagree": 0}, "mean_difference": 0.28, "mean_absolute_difference_as_percent_of_the_mean_size": 11.8, "mean_absolute_difference_in_changes_between_members_as_percent_of_their_mean_size": 7.0}}}]}